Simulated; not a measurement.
{"material": "Fm-3m Pt(111) on P-3m1 Ba₃MgNb₂O₉(0001)", "family": "metals on semiconductors and insulators", "design": {"substrate": "Ba3MgNb2O9", "film": "Pt", "fit": 1}, "method": "One abrupt interface between two stoichiometric slabs in vacuum, at 0 K, with the film strained to the substrate. Indices are on the axes of each space group's standard setting. Each crystal was relaxed beforehand in r²SCAN+rVV10 in VASP. The learned potential PET-MAD ranked its faces and endings, and with D3 chose the arrangement, and but for magnetic metals and some other magnets set the film's thinning and inner displacements and each slab's far face, which DFT holds as they are. r²SCAN+rVV10 in our DFT code (PAW, 480 eV, dipole correction) relaxed up to 6 Å on each side of the interface, and the same atoms of each slab alone, for up to three pairs of endings. The values are those of the pair with the highest work of separation less the cost of its two cuts, which is the potential's less what the bare slabs gain in DFT. Band edges are those of the unstrained bulk crystals in HSE06, plus any spin–orbit shift from r²SCAN in VASP, lined up by the atoms' potentials in each slab's middle, and followed to the interface along any field there.", "check_against_measurements": {"summary": "The barriers were compared with published measurements on 249 pairs, whatever face was measured and with a pair's two barriers related by its measured gap, and were 0.45 eV off for electrons and 0.53 for holes (root mean square), with the largest misses on wide gaps. Their differences between two substrates under one metal beat predicting none, though for electrons only narrowly without the gaps of over 5 eV, but those between two metals on one substrate didn't: they were 0.44 eV off against 0.38, though 70% of those measured at 0.2 eV or more had the right sign. The works were compared with those of 62 pairs, mostly from liquid drops on ceramics or glass and then raised by 28% (the median by which the solid metals' calculated surface energies exceed their liquids' measured surface tensions), and were 0.76 J/m² too high on average, most of all on nitrides, SiC and diamond, and their differences were worse than predicting none (1.04 against 0.54 J/m²). The dipole is unchecked. Where two metals' barriers were calculated to differ by 0.65 eV or more, the measured difference was typically a third of that, so a ranking of metals is the calculation's, and may not hold in real contacts. The 25 electron barriers that were calculated at 0.6 eV or less, with 1.5 eV or more for holes, were 0.5 eV too low on average. About a fifth of the library was added after this comparison: most of its magnets, ordered alloys and semimetals, every crystal of over 24 atoms, and those with Pr, Nd or a noble gas. Eleven electron barriers with those metals, seven of them Cr's, were then 0.77 eV off, or 0.43 without Cr on BN, which was 2.2 eV too low. Three more were stopped unfinished.", "properties": {"electron barrier": {"bar": "missed, with an error in a change of substrate of 0.63 eV, against a bar of 0.40 and 1.31 for predicting no change", "least_change_taken_as_resolved": "0.65 eV"}, "hole barrier": {"bar": "missed, with an error in a change of substrate of 0.80 eV, against a bar of 0.40 and 1.71 for predicting no change", "least_change_taken_as_resolved": "0.8 eV"}}, "failed": {"a barrier's change between two metals on one substrate": "an error of 0.44 eV, against a bar of 0.40 and 0.38 for predicting no change", "work of separation": "an error in a change of 1.04 J/m², against a bar of 0.45 and 0.54 for predicting no change"}}, "known_limit": "Against measurements of liquid metals on crystals with a gap, this method's works of separation did worse than predicting no change. They are those of ideal, clean faces, and can be many times the measured ones, above all on diamond, SiC and nitrides.", "warnings": ["Nothing tests how far the two crystals would react in time, or whether this interface could be grown. Other faces, endings or oxygen contents can give very different values."], "caution": "Some of these results are doubtful; see the notes after them.", "substrate": {"formula": "Ba3MgNb2O9", "space_group": "P-3m1", "lattice_lengths_A": [5.762, 5.762, 7.072], "face": "(0001)", "cells_in_the_ending": 2, "outer_planes_before_relaxing": "Mg, Ba₂O₆ at 1.2 Å, Nb₂ at 2.3 Å", "on_the_relaxed_bare_face": "each element's outermost atom lies at a depth of 0.0 Å for Mg, 0.6 Å for O, 0.7 Å for Ba and 1.7 Å for Nb", "hse06_gap_eV": 4.26, "r2scan_rvv10_gap_without_spin_orbit_coupling_eV": 3.29, "spin_orbit_coupling_included": true, "bare_ionisation_energy_eV": 4.89, "bare_electron_affinity_eV": 0.64}, "film": {"formula": "Pt", "space_group": "Fm-3m", "lattice_lengths_A": [3.935, 3.935, 3.935], "face": "(111)", "cells_in_the_ending": 1, "outer_planes_before_relaxing": "Pt, Pt at 2.3 Å", "note": "The lattice lengths are the unstrained crystal's, and the bare levels the strained film's.", "bare_work_function_eV": 5.73}, "fit": "8 cells of Pt(111) on 2 of Ba₃MgNb₂O₉(0001), with [10-1] along [2-1-10], in 57.5 Å² and 138 atoms; the film is strained by +3.5% and +3.5% in the plane and −4.1% along its normal", "values": {"electron_barrier_eV": 1.71, "hole_barrier_eV": 2.55, "work_of_separation_J_per_m2": 1.27, "shortest_distance_across_A": 2.19, "interface_dipole_eV": 3.39}, "standard_errors": {}, "definitions": {"electron_barrier_eV": "The substrate's conduction edge less the Fermi level.", "hole_barrier_eV": "The Fermi level less the substrate's valence edge.", "work_of_separation_J_per_m2": "The energy to part the interface into two relaxed slabs, with the film still strained.", "shortest_distance_across_A": "The shortest distance between an atom of the substrate and one of the film.", "interface_dipole_eV": "How far joining raises the film's levels against the substrate's, from where a common vacuum level puts them."}, "search": ["the learned potential PET-MAD, with D3's dispersion, relaxed 32 placings, and has a work of separation of 1.33 J/m² for this one", "Ba₃MgNb₂O₉(0001) is made neutral by a partly filled outer plane, and ends, before relaxing and in 2 cells of its face, in Mg, Ba₂O₆ at 1.2 Å, Nb₂ at 2.3 Å"], "other_endings": [], "bonding": "shortest distance across 2.19 Å (Pt–O, the film's atom first); contacts within 1.17 times their covalent radii and 0.7 Å of both atoms' shortest: Pt–O 5.2 per nm² at 2.19–2.21 Å, Pt–Mg 5.2 per nm² at 2.63–2.67 Å, Pt–Ba 3.5 per nm² at 2.89–2.93 Å", "structure": {"cell_A": [[-2.881, 4.99, 0.0], [-8.643, -4.99, 0.0], [0.0, 0.0, 46.08]], "symbols": "Mg Ba Ba O O O O O O Nb Nb Ba O O O Ba O O O Nb Nb O O O O O O Ba Ba Mg Mg Ba Ba O O O O O O Nb Nb Ba O O O Ba O O O Nb Nb O O O O O O Ba Ba Mg Mg Ba Ba O O O O O O Nb Nb Ba O O O Ba O O O Nb Nb O O O O O O Ba Ba Mg Pt Pt Pt Pt Pt Pt Pt Pt Pt Pt Pt Pt Pt Pt Pt Pt Pt Pt Pt Pt Pt Pt Pt Pt Pt Pt Pt Pt Pt Pt Pt Pt Pt Pt Pt Pt Pt Pt Pt Pt Pt Pt Pt Pt Pt Pt Pt Pt", "substrate_atoms": 90, "positions_from_the_learned_potential_A": [[-8.64, -4.99, 6.51], [-3.04, 1.57, 7.28], [-5.62, -3.24, 7.18], [-5.78, 1.7, 7.32], [-4.38, 4.12, 7.1], [-4.29, -0.86, 7.32], [-8.65, -3.25, 7.09], [-7.24, -0.86, 7.29], [-10.01, -0.86, 7.09], [-2.91, -1.68, 8.21], [-8.6, -1.64, 8.19], [-11.52, 0.0, 9.68], [-1.48, 2.47, 9.49], [-4.28, 2.51, 9.52], [-2.85, 0.03, 9.52], [-5.77, -0.0, 9.48], [-4.34, -2.5, 9.53], [-7.22, -2.53, 9.49], [-8.68, -0.0, 9.49], [-2.88, 1.66, 10.78], [-5.75, -3.32, 10.79], [-2.88, 3.28, 11.84], [-4.28, 0.85, 11.84], [-1.48, 0.85, 11.84], [-5.76, -1.71, 11.84], [-7.16, -4.14, 11.84], [-7.24, 0.85, 11.84], [-5.76, 3.33, 11.88], [-8.64, -1.66, 11.88], [0.0, 0.0, 13.06], [-5.76, -0.0, 13.06], [-2.88, 1.66, 14.24], [-5.76, -3.33, 14.24], [-5.76, 1.71, 14.29], [-4.36, 4.14, 14.29], [-4.28, -0.85, 14.29], [-8.64, -3.28, 14.29], [-7.24, -0.85, 14.29], [-10.04, -0.85, 14.29], [-5.76, 3.33, 15.33], [-8.64, -1.66, 15.33], [0.0, 0.0, 16.6], [-1.44, 2.49, 16.6], [-4.32, 2.49, 16.6], [-2.88, -0.0, 16.6], [-5.76, -0.0, 16.6], [-7.2, 2.49, 16.6], [-7.2, -2.49, 16.6], [-8.64, -0.0, 16.6], [-2.88, 1.66, 17.87], [-5.76, -3.33, 17.87], [-2.88, 3.28, 18.91], [-4.28, 0.85, 18.91], [-1.48, 0.85, 18.91], [-5.76, -1.71, 18.91], [-7.16, -4.14, 18.91], [-7.24, 0.85, 18.91], [-5.76, 3.33, 18.96], [-8.64, -1.66, 18.96], [0.0, 0.0, 20.14], [-5.76, -0.0, 20.14], [-2.88, 1.66, 21.32], [-5.76, -3.33, 21.32], [-5.76, 1.71, 21.37], [-4.36, 4.14, 21.37], [-4.28, -0.85, 21.37], [-8.64, -3.28, 21.37], [-7.24, -0.85, 21.37], [-10.04, -0.85, 21.37], [-2.87, -1.66, 22.43], [-8.65, -1.67, 22.41], [-2.89, 4.98, 23.74], [-1.45, 2.5, 23.73], [-4.3, 2.54, 23.69], [-2.83, 0.0, 23.68], [-5.75, 0.01, 23.56], [-4.32, -2.49, 23.61], [-7.25, -2.54, 23.68], [-8.71, -0.01, 23.67], [-2.87, 1.67, 25.04], [-8.66, 1.65, 24.98], [-2.91, 3.21, 26.17], [-4.34, 0.81, 25.82], [-1.55, 0.86, 26.15], [-5.74, -1.65, 25.8], [-9.93, 0.92, 26.19], [-7.17, 0.85, 25.8], [-2.86, -1.65, 25.92], [-8.68, -1.69, 25.96], [-5.78, -0.01, 26.79], [-7.11, -2.47, 39.57], [-8.55, 1.69, 37.38], [-8.56, -1.64, 35.23], [-7.16, -2.49, 33.09], [-8.69, 1.62, 30.96], [-10.04, 0.84, 28.39], [-7.11, 2.52, 39.57], [-5.67, 1.69, 37.38], [-5.68, -1.64, 35.23], [-7.13, 2.51, 33.07], [-5.65, 1.68, 30.98], [-7.16, 0.89, 28.84], [-8.55, 0.03, 39.57], [-7.11, -0.81, 37.38], [-10.0, 0.86, 35.23], [-8.6, -0.0, 33.09], [-7.13, -0.81, 31.0], [-8.47, -1.59, 28.82], [-5.67, 0.03, 39.57], [-4.23, -0.81, 37.38], [-7.12, 0.86, 35.23], [-5.66, 0.03, 33.1], [-4.23, -0.79, 30.98], [-5.67, -1.69, 28.83], [-2.79, 0.03, 39.57], [-4.23, 4.18, 37.38], [-4.24, 0.86, 35.23], [-2.75, 0.05, 33.04], [-4.19, 4.21, 30.79], [-5.77, 3.3, 28.84], [-11.43, 0.03, 39.57], [-9.99, -0.81, 37.38], [-1.35, 0.86, 35.23], [-11.45, 0.02, 33.03], [-10.07, -0.79, 30.78], [-2.89, 3.33, 28.37], [-4.23, 2.52, 39.57], [-2.79, 1.69, 37.38], [-5.68, 3.35, 35.23], [-4.19, 2.54, 33.04], [-2.69, 1.75, 30.8], [-4.24, 0.85, 28.79], [-9.99, -2.47, 39.57], [-8.55, -3.3, 37.38], [-2.79, 3.35, 35.23], [-9.99, -2.46, 33.03], [-8.58, -3.37, 30.78], [-1.43, 0.83, 28.37]], "relaxed_positions_A": [[-8.64, -4.99, 6.51], [-3.04, 1.57, 7.28], [-5.62, -3.24, 7.18], [-5.78, 1.7, 7.32], [-4.38, 4.12, 7.1], [-4.29, -0.86, 7.32], [-8.65, -3.25, 7.09], [-7.24, -0.86, 7.29], [-10.01, -0.86, 7.09], [-2.91, -1.68, 8.21], [-8.6, -1.64, 8.19], [-11.52, 0.0, 9.68], [-1.48, 2.47, 9.49], [-4.28, 2.51, 9.52], [-2.85, 0.03, 9.52], [-5.77, -0.0, 9.48], [-4.34, -2.5, 9.53], [-7.22, -2.53, 9.49], [-8.68, -0.0, 9.49], [-2.88, 1.66, 10.78], [-5.75, -3.32, 10.79], [-2.88, 3.28, 11.84], [-4.28, 0.85, 11.84], [-1.48, 0.85, 11.84], [-5.76, -1.71, 11.84], [-7.16, -4.14, 11.84], [-7.24, 0.85, 11.84], [-5.76, 3.33, 11.88], [-8.64, -1.66, 11.88], [0.0, 0.0, 13.06], [-5.76, 0.0, 13.06], [-2.88, 1.66, 14.24], [-5.76, -3.33, 14.24], [-5.76, 1.71, 14.29], [-4.36, 4.14, 14.29], [-4.28, -0.85, 14.29], [-8.64, -3.28, 14.29], [-7.24, -0.85, 14.29], [-10.04, -0.85, 14.29], [-5.76, 3.33, 15.33], [-8.64, -1.66, 15.33], [0.0, 0.0, 16.6], [-1.44, 2.49, 16.6], [-4.32, 2.49, 16.6], [-2.88, 0.0, 16.6], [-5.76, 0.0, 16.6], [-7.2, 2.49, 16.6], [-7.2, -2.49, 16.6], [-8.64, 0.0, 16.6], [-2.88, 1.66, 17.87], [-5.76, -3.33, 17.87], [-2.88, 3.28, 18.91], [-4.28, 0.85, 18.91], [-1.48, 0.85, 18.91], [-5.76, -1.71, 18.91], [-7.16, -4.14, 18.91], [-7.24, 0.85, 18.91], [-5.76, 3.33, 18.96], [-8.64, -1.66, 18.96], [0.0, 0.0, 20.14], [-5.76, 0.0, 20.14], [-2.88, 1.66, 21.32], [-5.76, -3.33, 21.32], [-5.76, 1.71, 21.37], [-4.36, 4.14, 21.37], [-4.28, -0.85, 21.37], [-8.64, -3.28, 21.37], [-7.24, -0.85, 21.37], [-10.04, -0.85, 21.37], [-2.88, -1.66, 22.42], [-8.65, -1.67, 22.4], [-2.9, 4.98, 23.74], [-1.45, 2.49, 23.74], [-4.29, 2.55, 23.69], [-2.82, 0.0, 23.69], [-5.75, 0.01, 23.56], [-4.32, -2.49, 23.61], [-7.25, -2.55, 23.68], [-8.71, -0.02, 23.68], [-2.86, 1.67, 25.03], [-8.65, 1.66, 24.96], [-2.91, 3.21, 26.19], [-4.34, 0.82, 25.82], [-1.56, 0.86, 26.18], [-5.73, -1.65, 25.79], [-9.9, 0.93, 26.22], [-7.17, 0.85, 25.78], [-2.85, -1.64, 25.91], [-8.68, -1.69, 25.94], [-5.78, -0.01, 26.77], [-7.14, -2.47, 39.53], [-8.59, 1.68, 37.34], [-8.59, -1.64, 35.19], [-7.2, -2.5, 33.05], [-8.69, 1.62, 30.93], [-10.01, 0.86, 28.41], [-7.14, 2.52, 39.53], [-5.7, 1.68, 37.34], [-5.71, -1.64, 35.19], [-7.17, 2.5, 33.05], [-5.69, 1.67, 30.98], [-7.17, 0.89, 28.82], [-8.58, 0.02, 39.53], [-7.14, -0.81, 37.34], [-10.03, 0.85, 35.19], [-8.64, -0.01, 33.05], [-7.12, -0.8, 30.99], [-8.48, -1.58, 28.82], [-5.7, 0.02, 39.53], [-4.26, -0.81, 37.34], [-7.15, 0.85, 35.19], [-5.7, 0.03, 33.09], [-4.27, -0.79, 30.98], [-5.68, -1.68, 28.81], [-2.82, 0.02, 39.53], [-4.26, 4.18, 37.34], [-4.27, 0.85, 35.19], [-2.77, 0.05, 33.02], [-4.21, 4.21, 30.79], [-5.77, 3.31, 28.84], [-11.46, 0.02, 39.53], [-10.03, -0.81, 37.34], [-1.39, 0.85, 35.19], [-11.47, 0.02, 33.0], [-10.08, -0.78, 30.75], [-2.86, 3.32, 28.39], [-4.26, 2.52, 39.53], [-2.82, 1.68, 37.34], [-5.71, 3.35, 35.19], [-4.21, 2.54, 33.02], [-2.71, 1.75, 30.79], [-4.25, 0.86, 28.78], [-10.02, -2.47, 39.53], [-8.59, -3.31, 37.34], [-2.83, 3.35, 35.19], [-9.99, -2.46, 33.0], [-8.59, -3.37, 30.75], [-1.42, 0.85, 28.39]], "largest_force_eV_per_A": 0.061}, "notes_on_the_results": {"warnings": ["Ba₃MgNb₂O₉'s bare levels, and so the dipole, are those of its partly filled plane, and may be far from a real surface's. So may the line-up, where the crystals hardly bond."]}, "run_times": ["structure search with the learned potential PET-MAD and D3 (138 atoms): 300 s on 16 vCPUs (AMD EPYC).", "r²SCAN+rVV10 potentials and edges of a bulk crystal in our DFT code (15 atoms): 8 s on 16 vCPUs (AMD EPYC).", "HSE06 band edges of a bulk crystal in our DFT code (15 atoms): 10 s on 16 vCPUs (AMD EPYC).", "r²SCAN+rVV10 relaxation of a slab in our DFT code, 3 runs (48 to 138 atoms): 37 to 1,071 s each on 16 vCPUs (Intel Xeon).", "r²SCAN+rVV10 single point of a slab in our DFT code, 3 runs (48 to 138 atoms): 42 to 652 s each on 16 vCPUs (Intel Xeon)."]}